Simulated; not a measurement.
{"property": "segregation of a dopant, solute or vacancy to a planar fault", "host": "RhAl", "host_structure": "B2", "fault": "antiphase boundary on (1 1 0), with a shift of 1/2[1 -1 1]", "guest": "Mo on a site of Al", "series": ["Guests on sites of Al at the antiphase boundary on (1 1 0), with a shift of 1/2[1 -1 1] in B2 RhAl"], "definition": "A segregation energy is that of the cell with the guest at a site, less that with it at the reference, 11.6 Å from the fault's middle. A negative one means that the fault binds the guest. As the clean fault relaxed, its two sides moved 0.8 Å sideways from the ideal structure's.", "method": "r²SCAN, with plane waves and PAW, in a fixed periodic cell of 132 sites, in which the faults lie 23 Å apart and the guest 8.4 Å from its images. The learned potential PET-MAD, which knows no charge, relaxed 15 starts, with the guest or its neighbours pushed off each site. r²SCAN relaxed every atom, from each ideal site, keeping each start's symmetry. The plane waves faded out smoothly about a cutoff of 450 eV, with Gaussian smearing of 0.2 eV, and energies are taken to zero width. It was relaxed on 3×3×1 k-points, and its energy is on 9×8×2. The DFT code's search for lower electronic states ran on each final structure, on the coarser mesh, and included magnetic ones. PBEsol and RPBE repeated the main sites as single points on r²SCAN's structures, at 360 and 360 eV. The structures were scaled by 0.998 for PBEsol and 1.014 for RPBE, which brings the pure host to that functional's own volume. There is no spin–orbit coupling, and no vibration or temperature. Neighbours are listed out to 3.15 Å, or to 1.22 times the nearest one's distance if that is more. The ideal sites, and any forms of the potential's, were relaxed both from a moment of 2 μB on the guest and from none.", "known_errors": "These segregation energies haven't been checked against measurements. Wider or longer cells, or denser k-meshes, moved the energies of ten substitutional solutes in nonmagnetic elemental metals by 0.005 eV (5%) on average, and at most by 0.02. Larger cells weren't tried in compounds. A search with three times the starts and no symmetry changed one of 13 cases drawn at random, none of them an interstitial, by over 0.01 eV. That was Ni in TiN, by 0.06, which can leave its site in several directions. A metal's expansion is an estimate, corrected by the finer mesh's stress and a guessed stiffness, and can differ by 0.05 Å from its relaxed structure's.", "doubts": ["Some of these results are doubtful; see the notes after them."], "segregation_energy_on_the_site_nearest_the_fault's_middle_eV": {"r2SCAN": -1.081, "PBEsol": -1.184, "RPBE": -1.013}, "agreement": "The methods agree on the sign. They span 0.171, or 16% of their mean size.", "sites": [{"height_ang": 1.07, "segregation_energy_eV": {"r2SCAN": -1.081, "PBEsol": -1.184, "RPBE": -1.013}, "r2SCAN": {"without_the_guest": {"neighbours_ang": "1 Rh at 2.560, 2 Rh at 2.568, 2 Rh at 2.594, 2 Rh at 2.648, 2 Al at 2.847, 1 Al at 2.946, 2 Al at 2.979, 1 Al at 3.026", "bader_charge_e": 2.0}, "neighbours_ang": "1 Rh at 2.504, 2 Rh at 2.534, 1 Rh at 2.626, 1 Rh at 2.633, 1 Rh at 2.692, 1 Rh at 2.697, 1 Al at 2.835, 1 Al at 2.840, 1 Al at 2.990, 1 Al at 3.001, 1 Al at 3.055, 1 Al at 3.071", "move_off_the_site_ang": 0.09, "bader_charge_e": 0.82, "segregation_on_the_coarser_mesh_eV": -1.15}}, {"height_ang": 3.18, "segregation_energy_eV": {"r2SCAN": -0.501, "PBEsol": -0.649, "RPBE": -0.52}, "r2SCAN": {"without_the_guest": {"neighbours_ang": "2 Rh at 2.518, 4 Rh at 2.580, 2 Rh at 2.621, 1 Al at 2.946, 2 Al at 2.979, 1 Al at 2.987, 1 Al at 3.003, 1 Al at 3.026", "bader_charge_e": 2.14}, "neighbours_ang": "2 Rh at 2.507, 4 Rh at 2.587, 2 Rh at 2.678, 1 Al at 2.965, 2 Al at 3.008, 1 Al at 3.018, 1 Al at 3.038, 1 Al at 3.057", "move_off_the_site_ang": 0.05, "bader_charge_e": 0.99, "segregation_on_the_coarser_mesh_eV": -0.548}}, {"height_ang": 5.31, "segregation_energy_eV": {"r2SCAN": -0.002}, "r2SCAN": {"without_the_guest": {"neighbours_ang": "2 Rh at 2.539, 4 Rh at 2.580, 2 Rh at 2.595, 3 Al at 2.979, 2 Al at 2.986, 1 Al at 3.003", "bader_charge_e": 2.15}, "neighbours_ang": "2 Rh at 2.573, 3 Rh at 2.614, 1 Rh at 2.618, 2 Rh at 2.646, 3 Al at 2.982, 2 Al at 2.993, 1 Al at 3.002", "move_off_the_site_ang": 0.01, "bader_charge_e": 0.81, "moment_muB": 1.14, "segregation_on_the_coarser_mesh_eV": -0.028}}, {"height_ang": 9.53, "segregation_energy_eV": {"r2SCAN": 0.012}, "r2SCAN": {"without_the_guest": {"neighbours_ang": "2 Rh at 2.570, 6 Rh at 2.580, 5 Al at 2.979, 1 Al at 2.984", "bader_charge_e": 2.15}, "neighbours_ang": "2 Rh at 2.622, 4 Rh at 2.626, 2 Rh at 2.635, 2 Al at 2.970, 4 Al at 2.978", "move_off_the_site_ang": 0.0, "bader_charge_e": 0.73, "moment_muB": 1.42, "segregation_on_the_coarser_mesh_eV": 0.002}}, {"height_ang": 11.64, "role": "the reference", "stands_at_eV": 0.0, "r2SCAN": {"without_the_guest": {"neighbours_ang": "8 Rh at 2.579, 6 Al at 2.979", "bader_charge_e": 2.15}, "neighbours_ang": "8 Rh at 2.629, 2 Al at 2.969, 4 Al at 2.977", "move_off_the_site_ang": 0.0, "bader_charge_e": 0.73, "moment_muB": 1.44}}], "relaxation_volume_at_the_reference_from_the_cell's_pressure_r2SCAN_ang3": 5.9, "clean_fault_r2SCAN": {"energy_mJ_per_m2": 744, "expansion_along_the_normal_ang": 0.2, "volume_for_each_site_ang3": 13.33}, "perfect_crystal_r2SCAN": {"space_group": "Pm-3m (221)", "unstrained_cell_to_which_the_indices_refer": {"a_ang": 2.979, "b_ang": 2.979, "c_ang": 2.979, "alpha": 90.0, "beta": 90.0, "gamma": 90.0}, "bulk_modulus_at_fixed_shape_and_sites_GPa": 213}, "structures_r2SCAN": {"about": "The atoms are those nearest the guest, in Å from it, with z along the fault's normal.", "cell_ang": [[0.0, 8.425, 0.0], [-8.936, 0.0, 0.0], [-1.489, 0.828, 23.366]], "at_a_height_of_1.07_ang": ["Mo 0.000 0.000 0.000", "Rh 0.008 1.189 -2.204", "Rh -1.482 -2.047 0.175", "Rh 1.491 -2.045 0.169", "Rh -1.478 2.166 0.151", "Rh 1.489 2.166 0.150", "Rh -1.481 0.008 2.248", "Rh 1.494 0.007 2.245", "Al -1.523 -0.935 -2.201", "Al 1.533 -0.933 -2.201", "Al -2.989 0.055 0.063", "Al 3.000 0.056 0.061", "Al 0.007 2.116 2.203", "Al 0.006 -2.115 2.226", "Rh 0.006 -3.034 -2.239", "Rh -2.970 1.174 -2.237", "Rh 2.985 1.176 -2.239", "Al 0.007 -4.163 0.064", "Al -1.498 3.312 -2.168", "Al 1.509 3.313 -2.168", "Al -2.980 2.114 2.196", "Al -2.983 -2.102 2.204", "Al 2.994 -2.102 2.202", "Al 2.992 2.114 2.196", "Al 0.007 -0.004 4.320", "Rh 0.005 -0.841 -4.335", "Al -1.496 1.247 -4.277", "Al 1.508 1.247 -4.278"], "at_the_reference": ["Mo 0.000 0.000 0.000", "Rh 1.517 -2.144 -0.002", "Rh 1.517 2.144 -0.002", "Rh -1.517 -2.144 0.002", "Rh -1.517 2.144 0.002", "Rh 1.517 0.000 2.148", "Rh -1.517 0.000 -2.148", "Rh -1.517 0.000 2.150", "Rh 1.517 0.000 -2.150", "Al 2.969 0.000 0.000", "Al -2.969 0.000 0.000", "Al 0.000 -2.101 2.109", "Al 0.000 -2.101 -2.109", "Al 0.000 2.101 2.109", "Al 0.000 2.101 -2.109", "Al 0.000 4.213 0.000", "Al 2.982 -2.109 2.119", "Al 2.982 -2.109 -2.120", "Al 2.982 2.109 2.119", "Al 2.982 2.110 -2.120", "Al -2.982 -2.110 2.120", "Al -2.982 -2.109 -2.119", "Al -2.982 2.109 2.120", "Al -2.982 2.109 -2.119", "Al 0.000 -0.001 4.235", "Al 0.000 0.001 -4.235"]}, "notes_on_the_results": {"doubts": ["The guest's moment differs by over 1 μB between sites, so their energies are of unlike magnetic states."]}, "run_times": ["r²SCAN relaxation of the perfect crystal, in the DFT code (2 atoms): 13 s on 8 vCPUs (AMD EPYC).", "a search of a boundary's structures on the learned potential PET-MAD (22 atoms): 45 s on 16 vCPUs (AMD EPYC).", "r²SCAN relaxation of a fault, with single points of it and of the perfect crystal, in the DFT code (22 atoms): 514 s on 16 vCPUs (AMD EPYC).", "a search of a guest's sites and forms on the learned potential PET-MAD (132 atoms): 37 s on 16 vCPUs (Intel Xeon).", "r²SCAN runs of the wide cell without a guest, in the DFT code, 2 runs (132 atoms): 329 to 333 s each on 16 vCPUs (AMD EPYC, Intel Xeon).", "r²SCAN relaxation and single point of a guest at one site, in the DFT code, 2 runs (132 atoms): 1,437 to 3,147 s each on 16 vCPUs (Intel Xeon).", "r²SCAN relaxation and single point of a guest at one site, in the DFT code, 8 runs (132 atoms): 1,032 to 1,912 s each on 32 vCPUs (AMD EPYC, Intel Xeon, Intel Xeon 6975P-C).", "PBEsol search for the perfect crystal's volume, in the DFT code (2 atoms): 5 s on 8 vCPUs (AMD EPYC).", "PBEsol single points on r²SCAN's structures, in the DFT code, 3 runs (132 atoms): 710 to 914 s each on 16 vCPUs (AMD EPYC 9755, Intel Xeon 6975P-C).", "RPBE search for the perfect crystal's volume, in the DFT code (2 atoms): 7 s on 8 vCPUs (AMD EPYC).", "RPBE single points on r²SCAN's structures, in the DFT code, 3 runs (132 atoms): 413 to 658 s each on 16 vCPUs (AMD EPYC, AMD EPYC 9755)."]}